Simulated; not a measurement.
{"formula": "LuH2Br", "space_group": "R-3m", "property": "effective masses", "method": {"name": "r²SCAN+rVV10 without spin–orbit coupling or phonons, as the bare bands' conductivity masses, averaged over each edge's carriers at 300 K", "program": "The DFT code and BoltzTraP2 26.3.1", "known_error": "In our tests against HSE06 with spin–orbit coupling, r²SCAN's mean masses were 8% off for the electrons of 12 semiconductors and 13% off for the holes of nine, which were mostly too light."}, "notes": ["A carrier's mass is the harmonic mean over directions.", "The distance to the next band is the least at one k-point, among the states within 0.1 eV of the edge.", "Coordinates of k are in the reciprocal axes of the conventional cell.", "The remaining notes are on the crystal's structure and ground state.", "The gap in r²SCAN+rVV10 is typically 20 to 30% too narrow, by our tests."], "structure": {"cell": {"a": 3.632, "c": 30.444}, "sites": [["Lu", "6c", 0, 0, 0.1161], ["H", "6c", 0, 0, 0.186], ["H", "6c", 0, 0, 0.4554], ["Br", "6c", 0, 0, 0.2802]], "relaxed_in": "r²SCAN+rVV10", "starting_structure": "a guess, made by putting other elements into another crystal's structure, and relaxing or resizing it with learned potentials"}, "values": {"electron_mass_mₑ": 0.82, "electron_masses_by_direction_mₑ": {"in the ab plane": 0.78, "along c": 0.93}, "electron_density_of_states_mass_mₑ": 2.7, "effective_density_of_conduction_states_at_300_K_per_cm3": 1.1e+20, "conduction_bottom_at": "near k = (0.1, 0.1, 0)", "distance_to_the_next_conduction_band_eV": 0.51, "hole_mass_mₑ": 0.26, "hole_masses_by_direction_mₑ": {"in the ab plane": 0.17, "along c": 17}, "hole_density_of_states_mass_mₑ": 0.56, "effective_density_of_valence_states_at_300_K_per_cm3": 1e+19, "valence_top_at": "Γ", "distance_to_the_next_valence_band_eV": 1.77}, "ground_state": {"method": "r²SCAN+rVV10", "program": "dft", "energy_above_hull_meV_per_atom": 0, "magnetic_order": "none"}, "run_times": {"this_property": ["r²SCAN+rVV10 single point with band energies, 3 runs (8 atoms, 100 k-points): from 3 s (bands at 1 k-point) to 5 s (bands at 66 k-points) on 4 vCPUs (AMD EPYC), summing to 12 s.", "r²SCAN+rVV10 single point with band energies, 4 runs (8 atoms, 100 k-points): from 6 s (bands at 290 k-points) to 9 s (bands at 320 k-points) on 16 vCPUs (AMD EPYC), summing to 30 s.", "BoltzTraP2, band interpolation and Boltzmann transport (8 atoms, 5 bands, 613 irreducible k-points): 44 s on 4 vCPUs (Intel Xeon).", "Together these used 12 vCPU-minutes."]}}